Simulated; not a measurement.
{"formula": "Pd6Ag5S", "space_group": "Immm", "property": "plasma frequency and Fermi velocity", "method": {"name": "r²SCAN", "program": "The DFT code and BoltzTraP2 26.3.1", "known_error": "In our tests on 28 metals, its plasma frequencies missed the measured ones by 13% in the median and were mostly too high, most of all in the magnets Fe and FeSn, at 1.7 and 2.6 times the measured."}, "notes": ["BoltzTraP2 interpolated the bands from 1272 irreducible k-points. The sums over the Fermi surface are at 300 K, without spin–orbit coupling. The plasma frequency is Drude's, unscreened. All electrons are taken to have one mean free path λ, which isn't calculated. Correlations that make electrons heavier are left out."], "structure": {"cell": {"a": 4.377, "b": 6.941, "c": 12.532}, "sites": [["Pd", "4g", 0, 0.2972, 0], ["Pd", "8l", 0, 0.2151, 0.3501], ["Ag", "2b", 0, 0.5, 0.5], ["Ag", "4i", 0, 0, 0.1525], ["Ag", "4j", 0.5, 0, 0.2975], ["S", "2c", 0.5, 0.5, 0]], "relaxed_in": "r²SCAN", "starting_structure": "a guess, made by putting other elements into a known structure and scaling its cell"}, "values": {"plasma_frequency_eV": 3.25, "rms_fermi_velocity_1e5_m_per_s": 4.36, "resistivity_times_mean_free_path_1e-16_ohm_m2": 21.2, "lowest_plasma_frequency_eV": 2.99, "highest_plasma_frequency_eV": 3.59, "resistivity_times_mean_free_path_along_best_axis_1e-16_ohm_m2": 18.1, "resistivity_times_mean_free_path_along_worst_axis_1e-16_ohm_m2": 24.4}, "ground_state": {"method": "r²SCAN", "program": "dft", "energy_above_hull_meV_per_atom": 48, "magnetic_order": "none"}, "notes_on_the_results": {"notes": ["The plasma frequency is 3.59 eV along a, 3.14 along b and 2.99 along c, with a root mean square of 3.25. On their own k-mesh, these sums have 0.34 states per eV and atom at the Fermi level.", "The resistivity times λ is 18.1 × 10⁻¹⁶ Ω m² along a, 22.2 along b and 24.4 along c, with a harmonic mean of 21.2."]}, "run_times": {"this_property": ["r²SCAN single point with band energies, 8 runs (12 atoms, 240 k-points): from 13 s (bands at 454 k-points) to 76 s (bands at 320 k-points) on 16 vCPUs, summing to 3.8 min.", "BoltzTraP2, band interpolation and Boltzmann transport, 4 runs (12 atoms, 5 bands): from 2 s (77 irreducible k-points) to 8 s (1,272 irreducible k-points) on 4 vCPUs (AMD EPYC), summing to 16 s.", "Together these used 61 vCPU-minutes."]}}